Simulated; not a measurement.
{"property": "the segregation of a surface solute to a step, and its effect on the step's energy", "crystal": "fcc Rh", "terrace": "(111)", "step": "the B step (close-packed, with a triangular microfacet)", "guest": "Si", "series": ["Solutes at the B step (close-packed, with a triangular microfacet) on Rh(111), by the guest", "Si as a solute at steps, by the surface and its step"], "method": "Plane-wave PAW DFT in VASP 6.6.1, in r²SCAN+rVV10, PBEsol and RPBE, with the datasets Si and Rh (made for PBE), a cutoff of 400 eV and 0.3 eV of first-order Methfessel–Paxton smearing, from which the energies are extrapolated to none. In rVV10, b is 11.95. PBEsol relaxed the atoms, keeping their symmetry, until no force passed 0.018 eV/Å, with rough real-space projectors and 8 k-points in the whole zone. Each method's energy is a single point on that structure, stretched to the method's own bulk lattice, on 18 k-points in PBEsol and as dense a mesh in the others. The runs have no spin. There is no spin–orbit, zero-point or thermal term. No reconstruction was tried, though some real faces and edges have one. The slab is a (332) vicinal face of 81 atoms, about 5 layers thick with its lowest 39 atoms held, whose terraces are 12.3 Å wide. It has one guest in each 8.0 Å along the steps. All sites share that cell and k-mesh, and the single points have a dipole correction.", "definitions": "The guest took the place of one Rh atom in the top layer: in the terrace's middle, in the step's edge, or in its foot, which is the lower terrace's first bare row. It was also added against the step, where the next row would begin, and in each sort of hollow in the terrace's middle. Those slabs have one more Rh atom, which is counted at the bulk metal's energy, as if it came from a kink. Deeper sites, kinks and pairs of guests weren't tried, and any of them may lie lower. The binding is the lowest energy in the terrace's middle less the lowest at the step, so a positive one means that the guest gathers at steps. The ratio of occupancies is the Boltzmann factor of that alone, for dilute guests in equilibrium. The change in the step's energy is for moving one guest from the terraces to each 8.0 Å of step. Distances are PBEsol's, with the edge and the terrace's plane taken at the unrelaxed sites, and neighbours' coordinates are along the step, across it towards the lower terrace, and up from the terrace. A change in the work function is from the clean slab's, is converged only to about 0.04 eV, and is left out where a run's density hadn't settled enough for that.", "known_errors": "This method missed our check against 30 observations of whether a guest gathers at steps, which asked it to beat always guessing steps. The sign of r²SCAN+rVV10's binding was right in 27 of the 29 that it was run on, and PBEsol's and RPBE's in 28 of 30, exactly as many as by that guess. Every wrong sign was that of a binding within about 0.06 eV of zero, and r²SCAN+rVV10's for Fe in Pt compared unlike magnetic states. The test is weak: only two of the observed guests stay on terraces, several were seen as rows and not as single atoms, and it doesn't test the binding's size. Those counts are for our usual k-mesh. On a denser one, r²SCAN+rVV10's binding of S on Cu(100) goes from just under zero to 0.02 eV, which makes that sign wrong too. The cell's size is the largest numerical error that we found. In PBEsol tests of guests on Cu, Mo and Ru, terraces about 1.5 times as wide moved the binding by 0.01 to 0.12 eV, which is 5 to 40% of those over 0.1 eV. From five to seven layers, that of Cu in Mo ranged from 0.30 to 0.35 eV. From five to eight, that of In in Cu fell from 0.13 to 0.09 eV, though on a denser k-mesh only from 0.11 to 0.10. Denser meshes moved four guests' bindings by at most 0.02 eV (17%), but that of S on a thinner slab of Cu(100) from 0.03 to 0.06 eV. For 40 guests on Cu and Ag that we chose for their sensitivity to the mesh, one 1.4 times as dense each way as our usual one moved the bindings by a median of 0.03 eV and by at most 0.05 eV, and those over 0.1 eV by 4 to 30%. On Al, a mesh 1.7 times as dense each way as our usual one moved them by up to 0.05 eV, which took that of Ag from 0.25 to 0.20 eV (20%). Relaxing in each method moved those of In and O on Cu, which have no spin, by under 0.01 eV (5%). In r²SCAN+rVV10 it lowered that of Mo in Cu, whose moment differs between methods, by 0.03 eV (19%). Randomly moved starts found no lower site in four cases.", "binding_to_the_step_eV": {"r²SCAN+rVV10": 0.42, "PBEsol": 0.42, "RPBE": 0.35}, "agreement": "The methods agree on its sign, and their range is 19% of their mean.", "energies_relative_to_that_in_the_terrace_eV": {"in the edge": {"r²SCAN+rVV10": -0.42, "PBEsol": -0.42, "RPBE": -0.35}, "in the foot": {"r²SCAN+rVV10": 0.3, "PBEsol": 0.32, "RPBE": 0.23}, "added against the step": {"r²SCAN+rVV10": -0.11, "PBEsol": -0.08, "RPBE": -0.05}, "added on the terrace": {"r²SCAN+rVV10": 0.71, "PBEsol": 0.8, "RPBE": 0.66}}, "lowest_at_the_step": {"r²SCAN+rVV10": "in the edge", "PBEsol": "in the edge", "RPBE": "in the edge"}, "check_of_the_k_mesh": "On the relaxations' mesh, which is about 1.5 times as coarse each way, PBEsol's binding changes by +17 meV (4%), and its energies relative to the terrace by up to 25 meV. The values' own mesh usually errs by much less.", "log10_of_the_ratio_of_the_best_step_site's_occupancy_to_the_best_terrace_site's": {"25 °C": {"r²SCAN+rVV10": 7.2, "PBEsol": 7.0, "RPBE": 5.9}, "200 °C": {"r²SCAN+rVV10": 4.5, "PBEsol": 4.4, "RPBE": 3.7}, "400 °C": {"r²SCAN+rVV10": 3.2, "PBEsol": 3.1, "RPBE": 2.6}}, "change_in_the_step's_energy_at_this_coverage_meV_per_ang": {"r²SCAN+rVV10": -53, "PBEsol": -52, "RPBE": -43}, "clean_step_energy_from_thicker_slabs_meV_per_ang": {"r²SCAN+rVV10": 191, "PBEsol": 195, "RPBE": 148}, "sites": [{"site": 1, "place": "in the terrace", "nearest_atoms": "3 Rh beneath the surface at 2.54 to 2.56 Å and 6 Rh of the terrace at 2.63 to 2.66 Å", "above_the_terrace's_plane_ang": -0.16, "energy_relative_to_that_in_the_terrace_eV": {"r²SCAN+rVV10": 0.0, "PBEsol": 0.0, "RPBE": 0.0}, "neighbours_from_the_guest_ang": ["Rh 1.33 0.76 -2.02", "Rh -1.33 0.76 -2.02", "Rh 0.00 -1.54 -2.04", "Rh 1.32 -2.27 0.13", "Rh -1.32 -2.27 0.13", "Rh 1.32 2.30 0.11", "Rh -1.32 2.30 0.11", "Rh 2.65 -0.01 0.12", "Rh -2.65 -0.01 0.12"]}, {"site": 2, "place": "in the edge", "nearest_atoms": "1 Rh beneath the surface at 2.40 Å, 2 Rh of the foot at 2.52 Å, 2 Rh of the terrace at 2.52 Å and 2 Rh of the edge at 2.62 Å", "beyond_the_edge_ang": -0.23, "above_the_edge_ang": -0.25, "energy_relative_to_that_in_the_terrace_eV": {"r²SCAN+rVV10": -0.42, "PBEsol": -0.42, "RPBE": -0.35}, "neighbours_from_the_guest_ang": ["Rh 0.00 -1.34 -1.99", "Rh -1.32 1.03 -1.89", "Rh -1.33 -2.13 0.18", "Rh 1.32 1.03 -1.89", "Rh 1.33 -2.13 0.18", "Rh 2.61 0.13 0.18", "Rh -2.61 0.13 0.18"]}, {"site": 3, "place": "in the foot", "nearest_atoms": "2 Rh of the edge at 2.50 Å, 2 Rh of the terrace at 2.56 Å, 5 Rh beneath the surface at 2.64 to 2.76 Å and 2 Rh of the foot at 2.69 Å", "beyond_the_edge_ang": 0.86, "above_the_edge_ang": -2.14, "energy_relative_to_that_in_the_terrace_eV": {"r²SCAN+rVV10": 0.3, "PBEsol": 0.32, "RPBE": 0.23}, "neighbours_from_the_guest_ang": ["Rh 1.28 -0.91 1.95", "Rh -1.28 -0.91 1.95", "Rh 1.31 2.20 -0.07", "Rh -1.31 2.20 -0.07", "Rh 1.32 0.63 -2.19", "Rh -1.32 0.63 -2.19", "Rh 2.69 -0.07 -0.03", "Rh -2.69 -0.07 -0.03", "Rh 0.00 -1.64 -2.19", "Rh 1.33 -2.42 -0.08", "Rh -1.33 -2.42 -0.08"]}, {"site": 4, "place": "added against the step", "nearest_atoms": "1 Rh of the foot at 2.31 Å, 2 Rh of the terrace at 2.45 Å and 2 Rh of the edge at 2.47 Å", "beyond_the_edge_ang": 2.03, "above_the_edge_ang": -0.35, "energy_relative_to_that_in_the_terrace_eV": {"r²SCAN+rVV10": -0.11, "PBEsol": -0.08, "RPBE": -0.05}, "neighbours_from_the_guest_ang": ["Rh 0.00 -1.31 -1.91", "Rh -1.34 1.06 -1.76", "Rh 1.34 1.06 -1.76", "Rh -1.34 -2.06 0.26", "Rh 1.34 -2.06 0.26"]}, {"site": 5, "place": "added on the terrace, in an hcp hollow", "nearest_atoms": "3 Rh of the terrace at 2.30 Å", "above_the_terrace's_plane_ang": 1.62, "energy_relative_to_that_in_the_terrace_eV": {"r²SCAN+rVV10": 0.71, "PBEsol": 0.8, "RPBE": 0.66}, "neighbours_from_the_guest_ang": ["Rh -1.41 -0.81 -1.63", "Rh 1.41 -0.81 -1.63", "Rh 0.00 1.63 -1.63"]}, {"site": 6, "place": "added on the terrace, in an fcc hollow", "nearest_atoms": "3 Rh of the terrace at 2.31 to 2.32 Å", "above_the_terrace's_plane_ang": 1.71, "energy_above_this_place's_lowest_in_the_relaxations_eV": {"PBEsol": 0.11}}], "clean_slab_in_PBEsol": {"work_function_eV": 5.08, "atom_of_the_terrace": {"neighbours_within_3.2_ang": 9, "filled_d_states'_centre_relative_to_the_Fermi_level_eV": -2.54}, "atom_of_the_foot": {"neighbours_within_3.2_ang": 11, "filled_d_states'_centre_relative_to_the_Fermi_level_eV": -2.91}, "atom_of_the_edge": {"neighbours_within_3.2_ang": 7, "filled_d_states'_centre_relative_to_the_Fermi_level_eV": -2.35}}, "bulk_lattices_ang": {"r²SCAN+rVV10": {"a": 3.795}, "PBEsol": {"a": 3.774}, "RPBE": {"a": 3.848}}, "doubts": ["This metal is nearly magnetic, and spin wasn't tried, so r²SCAN+rVV10's values may not be of its lowest state."], "run_times": ["r²SCAN+rVV10 fit of a bulk lattice, in VASP (1 atoms): 94 s on 16 vCPUs (AMD EPYC).", "PBEsol fit of a bulk lattice, in VASP (1 atoms): 28 s on 16 vCPUs (Intel Xeon).", "RPBE fit of a bulk lattice, in VASP (1 atoms): 28 s on 16 vCPUs (AMD EPYC).", "PBEsol relaxation of a slab, in VASP (27 atoms): 753 s on 16 vCPUs (AMD EPYC).", "PBEsol relaxation of a slab, in VASP, 6 runs (81 to 82 atoms): 618 to 1,141 s each on 32 vCPUs (AMD EPYC).", "PBEsol single point of a slab, in VASP, 7 runs (81 to 82 atoms): 519 to 1,121 s each on 32 vCPUs (AMD EPYC, Intel Xeon).", "r²SCAN+rVV10 single point of a slab, in VASP, 5 runs (81 to 82 atoms): 1,358 to 1,820 s each on 32 vCPUs (AMD EPYC).", "RPBE single point of a slab, in VASP, 5 runs (81 to 82 atoms): 852 to 1,344 s each on 32 vCPUs (AMD EPYC)."]}